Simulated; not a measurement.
{"formula": "Na4Ge2S5", "space_group": "P-1", "property": "effective masses", "method": {"name": "r²SCAN without spin–orbit coupling or phonons, as the bare bands' conductivity masses, averaged over each edge's carriers at 300 K", "program": "The DFT code and BoltzTraP2 26.3.1", "known_error": "In our tests against HSE06 with spin–orbit coupling, r²SCAN's mean masses were 8% off for the electrons of 12 semiconductors and 13% off for the holes of nine, which were mostly too light."}, "notes": ["A carrier's mass is the harmonic mean over directions.", "The distance to the next band is the least at one k-point, among the states within 0.1 eV of the edge.", "Coordinates of k are in the reciprocal axes of the conventional cell.", "The remaining notes are on the crystal's structure and ground state.", "The gap in r²SCAN is typically 20 to 30% too narrow, by our tests."], "values": {"electron_mass_mₑ": 0.83, "electron_masses_by_direction_mₑ": {"at 7° from a": 0.52, "at 8° from the normal to the ab plane": 0.68, "at 8° from b": 4.2}, "electron_density_of_states_mass_mₑ": 1.2, "effective_density_of_conduction_states_at_300_K_per_cm3": 3.3e+19, "conduction_bottom_at": "zone-boundary point k = (0, 0.5, 0)", "distance_to_the_next_conduction_band_eV": 0.53, "hole_mass_mₑ": 2.7, "hole_masses_by_direction_mₑ": {"at 14° from b": 1.1, "at 21° from the normal to the bc plane": 7.5, "at 2° from the normal to the ab plane": 24}, "hole_density_of_states_mass_mₑ": 5.0, "effective_density_of_valence_states_at_300_K_per_cm3": 2.8e+20, "valence_top_at": "zone-boundary point k = (0.5, 0.5, 0)", "distance_to_the_next_valence_band_eV": 0.17}, "structure": {"cell": {"a": 6.795, "b": 7.787, "c": 10.201, "alpha": 73.6, "beta": 70.65, "gamma": 81.62}, "sites": [["Na", "1a", 0, 0, 0], ["Na", "1h", 0.5, 0.5, 0.5], ["Na", "2i", 0.0797, 0.4809, 0.3167], ["Na", "2i", 0.2032, 0.0011, 0.5958], ["Na", "2i", 0.2684, 0.5036, 0.8965], ["Ge", "2i", 0.3813, 0.1606, 0.1654], ["Ge", "2i", 0.4263, 0.8379, 0.2293], ["S", "2i", 0.0656, 0.2468, 0.1521], ["S", "2i", 0.1693, 0.7461, 0.4256], ["S", "2i", 0.2638, 0.2505, 0.7475], ["S", "2i", 0.3656, 0.7376, 0.0524], ["S", "2i", 0.4563, 0.2534, 0.3257]], "relaxed_in": "r²SCAN", "starting_structure": "a guess, made by putting other elements into another crystal's structure, and relaxing or resizing it with learned potentials"}, "ground_state": {"method": "r²SCAN", "program": "dft", "energy_above_hull_meV_per_atom": 0, "magnetic_order": "none"}, "run_times": {"this_property": ["r²SCAN single point with band energies, 5 runs (22 atoms, 24 k-points): from 24 s (bands at 266 k-points) to 33 s (bands at 320 k-points) on 16 vCPUs, summing to 2.3 min.", "BoltzTraP2, band interpolation and Boltzmann transport (22 atoms, 7 bands, 586 irreducible k-points): 5 s on 4 vCPUs (AMD EPYC).", "Together these used 37 vCPU-minutes."]}}